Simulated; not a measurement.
{"formula": "Y2NiGa10", "space_group": "I4/mmm", "property": "Bader charges", "method": {"name": "r²SCAN, with Bader's analysis of the density", "program": "our DFT code", "known_error": "In our tests on over 100 crystals, our DFT code's and VASP's mean charges of an element differed by 0.01 e in the median, and by about 0.3 e at most, in perchlorates, where our DFT code's match a calculation with all the electrons."}, "notes": ["Sites are numbered by element in the order of the structure's list, and are given only where an element's atoms differ by 0.05 e or more.", "A Bader charge is not an oxidation state: in a salt it's usually smaller, and in an alloy it also counts how the atoms share the space.", "Our own script averages the atoms' charges, and gives any maximum of the density on a bond between two like atoms of a non-metal or metalloid to those atoms.", "Electrons between the atoms, as in an electride, count as an atom's unless the density has a maximum there."], "structure": {"cell": {"a": 4.249, "c": 26.123}, "sites": [["Y", "4e", 0, 0, 0.1377], ["Ni", "2a", 0, 0, 0], ["Ga", "4d", 0, 0.5, 0.25], ["Ga", "4e", 0, 0, 0.3045], ["Ga", "4e", 0, 0, 0.3956], ["Ga", "8g", 0, 0.5, 0.0486]], "relaxed_in": "r²SCAN", "starting_structure": "a guess, made by putting other elements into another crystal's structure, and relaxing or resizing it with learned potentials"}, "values": {"mean_charges_e": {"Y": 1.66, "Ni": -0.58, "Ga": -0.27}, "charges_of_unlike_sites_e": {"Ga1": -0.15, "Ga2": -0.49, "Ga3": -0.68, "Ga4": -0.02}, "mean_basin_volumes_Å3": {"Y": 17.3, "Ni": 14.3, "Ga": 18.7}}, "ground_state": {"method": "r²SCAN", "program": "our DFT code", "energy_above_hull_meV_per_atom": 38, "magnetic_order": "none"}, "run_times": {"this_property": ["Our DFT code, r²SCAN single point with Bader charges (13 atoms, 400 k-points): 51 s on 4 vCPUs (Intel Xeon)."]}}